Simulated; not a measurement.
{"series": "Pairs of an interstitial H with a defect on a site of Si in 4H-SiC, at the charge -2", "what_changes": "the partner", "about": "These values are gathered from the members' own records, and the series may have further members that aren't given here. A pair of members is compared in the methods that have both. The methods disagree on it if two put it in opposite orders, each by more than any stated margin, and it's otherwise too close to tell if one is within that margin. Signs are counted likewise. A percentage is null where the mean size is within the margin. Agreement between methods doesn't show that they're right.", "quantities": [{"quantity": "the relaxation volume with the Fermi level tied to the valence band's edge, in Å³", "methods_and_checks": ["Plane-wave PAW DFT, from supercells' stresses, with each method on its own lattice. Against measurements, and as a share of their mean size, HSE06 missed the volumes of 12 dopants in Si, Ge, GaAs and diamond by 20% on average, the pressure shifts of 16 levels in Si, Ge, GaAs and InP by 19%, and the traceless dipoles of 6 defects in Si and diamond by 26%, with every clear sign right. Most of those levels' shifts are largely the band's own. No other host was checked, and so no oxide or nitride."], "members": [{"member": "Al on a site of Si", "note": "In the search this pair lay above its separated parts at every Fermi level, so it isn't bound, and would last only while they can't move.", "HSE06": 6.7, "DD-r²SCAN": 6.7, "r²SCAN": 6.6}, {"member": "Ga on a site of Si", "note": "In the search this pair lay above its separated parts at every Fermi level, so it isn't bound, and would last only while they can't move.", "HSE06": 7.5, "DD-r²SCAN": 7.5, "r²SCAN": 7.4}, {"member": "Sc on a site of Si", "HSE06": 12.6, "DD-r²SCAN": 12.7, "r²SCAN": 12.5}, {"member": "a vacancy of Si", "HSE06": 4.0, "DD-r²SCAN": 4.1, "r²SCAN": 3.8}], "agreement": {"margin": 0.7, "all methods": {"on_each_member's_sign": {"agree": 4, "disagree": 0}, "on_each_pair's_order": {"agree": 6, "disagree": 0}}, "DD-r²SCAN against HSE06": {"on_each_member's_sign": {"agree": 4, "disagree": 0}, "on_each_pair's_order": {"agree": 6, "disagree": 0}, "mean_difference": 0.05, "mean_absolute_difference_as_percent_of_the_mean_size": 0.6, "mean_absolute_difference_in_changes_between_members_as_percent_of_their_mean_size": 1.5}, "r²SCAN against HSE06": {"on_each_member's_sign": {"agree": 4, "disagree": 0}, "on_each_pair's_order": {"agree": 6, "disagree": 0}, "mean_difference": -0.125, "mean_absolute_difference_as_percent_of_the_mean_size": 1.6, "mean_absolute_difference_in_changes_between_members_as_percent_of_their_mean_size": 1.1}}}]}